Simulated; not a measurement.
{"material": "F-43m BN(111)B on P6₃mc PbI₂(0001) [4H polytype]", "family": "junctions of semiconductors and insulators", "design": {"substrate": "PbI2", "film": "BN F-43m", "fit": 1}, "method": "One abrupt interface between two stoichiometric slabs in vacuum, at 0 K, with the film strained to the substrate. Indices are on the axes of each space group's standard setting. Each crystal was relaxed beforehand in r²SCAN+rVV10 in VASP. The learned potential PET-MAD ranked its faces and endings, and with D3 chose the arrangement, and but for magnetic metals and some other magnets set the film's thinning and inner displacements and each slab's far face, which DFT holds as they are. r²SCAN+rVV10 in our DFT code (PAW, 480 eV, dipole correction) relaxed up to 6 Å on each side of the interface, and the same atoms of each slab alone, for up to three pairs of endings. The values are those of the pair with the highest work of separation less the cost of its two cuts, which is the potential's less what the bare slabs gain in DFT. Band edges are those of the unstrained bulk crystals in HSE06, plus any spin–orbit shift, lined up by the atoms' potentials in each slab's middle, and followed to the interface along any field there. The spin–orbit shifts of PbI₂ are HSE06's own, on that build. They're how far the whole zone's edges move, against the mean potential, when the coupling is turned on.", "check_against_measurements": {"summary": "The valence offsets were compared with published measurements on 103 pairs, whatever face was measured, and the conduction offsets on 40, many of them derived from measured gaps. They were 0.91 and 0.93 eV off (root mean square). Half of the valence offsets were within 0.38 eV, but 19 missed by over 1 eV, and the worst by 3.9 eV. Sorted afterwards, those with a face that is said to be made neutral by a partly filled plane, or with a warning of a field, did no better than predicting no change, and those with a gap of over 6 eV were about 1.2 eV off. The work and the dipole are unchecked. About a fifth of the library was added after this comparison: most of its magnets, ordered alloys and semimetals, every crystal of over 24 atoms, and those with Pr, Nd or a noble gas.", "properties": {"valence offset": {"bar": "missed, with a mean error in a change of 0.92 eV, against a bar of 0.35 and 1.76 for predicting no change", "least_change_taken_as_resolved": "0.95 eV"}, "conduction offset": {"bar": "missed, with a mean error in a change of 0.70 eV, against a bar of 0.35 and 1.42 for predicting no change", "least_change_taken_as_resolved": "0.95 eV"}}}, "known_limit": "Our DFT code often warns that a k-mesh, which is shifted off Γ, lacks the crystal's symmetry. For 107 bulk crystals with that warning, the HSE06 gaps were within 0.1 eV of VASP's. Its effect on the slabs is untested.", "warnings": ["Nothing tests how far the two crystals would react in time, or whether this interface could be grown. Other faces, endings or oxygen contents can give very different values."], "caution": "Some of these results are doubtful; see the notes after them.", "substrate": {"formula": "PbI2", "space_group": "P6_3mc", "lattice_lengths_A": [4.57, 4.57, 14.122], "face": "(0001)", "cells_in_the_ending": 1, "outer_planes_before_relaxing": "I, Pb at 1.9 Å", "on_the_relaxed_bare_face": "each element's outermost atom lies at a depth of 0.0 Å for I and 1.9 Å for Pb", "hse06_gap_eV": 2.05, "r2scan_rvv10_gap_without_spin_orbit_coupling_eV": 2.59, "spin_orbit_coupling_included": true, "bare_ionisation_energy_eV": 6.45, "bare_electron_affinity_eV": 4.4}, "film": {"formula": "BN", "space_group": "F-43m", "lattice_lengths_A": [3.611, 3.611, 3.611], "face": "(111)B", "cells_in_the_ending": 4, "outer_planes_before_relaxing": "B, N₄ at 1.6 Å, B₄ at 2.1 Å", "on_the_relaxed_bare_face": "each element's outermost atom lies at a depth of 0.0 Å for B and 0.5 Å for N", "note": "The lattice lengths are the unstrained crystal's, and the bare levels the strained film's.", "hse06_gap_eV": 5.79, "r2scan_rvv10_gap_without_spin_orbit_coupling_eV": 4.96, "spin_orbit_coupling_included": false, "bare_ionisation_energy_eV": 7.19, "bare_electron_affinity_eV": 1.39}, "fit": "12 cells of BN(111)B on 4 of PbI₂(0001), with [11-2] along [11-20], in 72.3 Å² and 264 atoms; the film is strained by +3.3% and +3.3% in the plane and −0.4% along its normal", "values": {"valence_offset_eV": null, "conduction_offset_eV": null, "work_of_separation_J_per_m2": null, "shortest_distance_across_A": null, "interface_dipole_eV": null, "alignment": null}, "standard_errors": {"valence_offset_eV": null, "conduction_offset_eV": null, "interface_dipole_eV": null}, "definitions": {"valence_offset_eV": "The film's valence edge less the substrate's.", "conduction_offset_eV": "The film's conduction edge less the substrate's.", "work_of_separation_J_per_m2": "The energy to part the interface into two relaxed slabs, with the film still strained.", "shortest_distance_across_A": "The shortest distance between an atom of the substrate and one of the film.", "interface_dipole_eV": "How far joining raises the film's levels against the substrate's, from where a common vacuum level puts them.", "standard_errors": "Rough allowances for tied endings, a field in a slab, charge in r²SCAN's bands or a semimetal's gap on the k-mesh. They aren't statistical, and leave out the method's own error."}, "search": ["PbI₂ ends, before relaxing and in one cell of its face, in I, Pb at 1.9 Å", "BN(111)B is made neutral by a partly filled outer plane, and ends, before relaxing and in 4 cells of its face, in B, N₄ at 1.6 Å, B₄ at 2.1 Å", "this PbI₂ is the 4H polytype, with four planes of anions to a repeat"], "other_endings": null, "bonding": null, "structure": {"cell_A": [[9.139, 0.0, 0.0], [-4.57, 7.915, 0.0], [0.0, 0.0, 60.48]], "symbols": "I Pb I I Pb I I Pb I I Pb I I Pb I I Pb I I Pb I I Pb I I Pb I I Pb I I Pb I I Pb I I Pb I I Pb I I Pb I I Pb I B B B N N N N B B B B N N N N B B B B N N N N B B B B N N N N B B B B N N N N B B B B N N N N B B B B N N N N B B B B N N N N B B B B N N N N B B B B N N N N B B B B N N N N B B B B N N N N B B B B N N N N B B B B N N N N B B B B N N N N B B B B N N N N B B B B N N N N B B B B N N N N B B B B N N N N B B B B N N N N B B B B N N N N B B B B N N N N B B B B N N N N B B B B N N N N B B B B N N N N B B B B N N N N B B B B N N N N B", "substrate_atoms": 48, "positions_from_the_learned_potential_A": [[-0.0, 2.63, 7.62], [2.28, 1.31, 9.51], [4.57, 7.91, 11.39], [2.28, 1.32, 14.72], [-0.0, 2.64, 16.6], [0.0, 0.0, 18.48], [-0.0, 2.64, 21.78], [2.28, 1.32, 23.66], [0.0, 0.0, 25.54], [2.35, 1.33, 28.88], [0.03, 2.64, 30.69], [0.07, 0.01, 32.56], [-2.29, 6.59, 7.62], [-0.0, 5.27, 9.51], [6.85, 3.95, 11.39], [-0.0, 5.28, 14.72], [-2.28, 6.6, 16.6], [-2.28, 3.96, 18.48], [-2.28, 6.6, 21.78], [-0.0, 5.28, 23.66], [-2.28, 3.96, 25.54], [0.05, 5.3, 28.86], [-2.21, 6.6, 30.76], [-2.24, 3.98, 32.59], [4.57, 2.63, 7.62], [6.85, 1.31, 9.51], [-0.0, 7.91, 11.39], [6.85, 1.32, 14.72], [4.57, 2.64, 16.6], [4.57, -0.0, 18.48], [4.57, 2.64, 21.78], [6.85, 1.32, 23.66], [4.57, -0.0, 25.54], [6.85, 1.31, 28.86], [4.62, 2.66, 30.76], [4.74, 0.03, 32.64], [2.28, 6.59, 7.62], [4.57, 5.27, 9.51], [2.28, 3.95, 11.39], [4.57, 5.28, 14.72], [2.28, 6.6, 16.6], [2.28, 3.96, 18.48], [2.28, 6.6, 21.78], [4.57, 5.28, 23.66], [2.28, 3.96, 25.54], [4.68, 5.29, 28.87], [2.36, 6.59, 30.72], [2.27, 3.92, 32.61], [2.75, 0.28, 52.85], [2.75, 2.77, 52.86], [0.59, 1.52, 52.85], [1.31, 2.77, 52.68], [1.32, 0.28, 52.68], [-1.1, 4.16, 52.69], [8.13, 1.52, 52.71], [1.27, 0.2, 51.12], [1.27, 2.85, 51.12], [8.13, 1.52, 51.04], [-1.0, 4.16, 51.12], [-0.25, 2.84, 50.59], [8.89, 0.2, 50.59], [2.03, 1.52, 50.56], [-2.54, 6.8, 50.59], [8.89, 0.2, 49.02], [-0.25, 2.84, 49.02], [-2.54, 6.8, 49.02], [2.03, 1.52, 49.02], [2.79, 0.2, 48.5], [2.79, 2.84, 48.5], [0.51, 1.52, 48.5], [0.51, 4.16, 48.5], [2.79, 2.84, 46.95], [2.79, 0.2, 46.95], [0.51, 4.16, 46.95], [0.51, 1.52, 46.95], [1.27, 0.2, 46.43], [1.27, 2.84, 46.43], [8.13, 1.52, 46.43], [-1.01, 4.16, 46.43], [1.27, 2.84, 44.87], [1.27, 0.2, 44.87], [-1.01, 4.16, 44.87], [8.13, 1.52, 44.87], [8.89, 0.2, 44.35], [-0.25, 2.84, 44.35], [-2.54, 6.8, 44.35], [2.03, 1.52, 44.35], [-0.25, 2.84, 42.79], [8.89, 0.2, 42.79], [2.03, 1.52, 42.79], [-2.54, 6.8, 42.79], [2.79, 2.84, 42.28], [2.79, 0.2, 42.28], [0.51, 4.16, 42.28], [0.51, 1.52, 42.28], [2.79, 0.2, 40.72], [-1.78, 5.48, 40.72], [0.51, 1.52, 40.72], [5.08, 6.8, 40.72], [1.27, 2.84, 40.2], [1.27, 0.2, 40.2], [-1.01, 4.16, 40.2], [8.13, 1.52, 40.2], [1.27, 0.2, 38.64], [1.27, 2.84, 38.66], [8.13, 1.51, 38.64], [-1.01, 4.16, 38.64], [-0.25, 2.84, 38.16], [8.89, 0.2, 38.05], [2.03, 1.52, 38.17], [-2.54, 6.8, 38.16], [8.89, 0.2, 36.33], [-0.35, 2.84, 36.61], [-2.48, 6.88, 36.62], [2.08, 1.43, 36.62], [2.8, 0.2, 36.15], [-1.87, 5.48, 36.02], [0.56, 1.6, 36.01], [5.13, 6.71, 36.01], [1.28, 2.84, 35.48], [7.32, 2.91, 52.85], [-1.82, 5.41, 52.86], [5.16, 4.16, 52.85], [5.88, 5.41, 52.68], [5.89, 2.92, 52.68], [3.47, 6.8, 52.69], [3.56, 4.16, 52.71], [5.84, 2.83, 51.12], [5.84, 5.49, 51.12], [3.56, 4.16, 51.04], [3.57, 6.8, 51.12], [4.32, 5.48, 50.59], [4.32, 2.84, 50.59], [6.6, 4.16, 50.56], [6.6, 1.52, 50.59], [4.32, 2.84, 49.02], [4.32, 5.48, 49.02], [6.6, 1.52, 49.02], [6.6, 4.16, 49.02], [7.36, 2.84, 48.5], [-1.78, 5.48, 48.5], [5.08, 4.16, 48.5], [5.08, 6.8, 48.5], [-1.78, 5.48, 46.95], [7.36, 2.84, 46.95], [5.08, 6.8, 46.95], [5.08, 4.16, 46.95], [5.84, 2.84, 46.43], [5.84, 5.48, 46.43], [3.56, 4.16, 46.43], [3.56, 6.8, 46.43], [5.84, 5.48, 44.87], [5.84, 2.84, 44.87], [3.56, 6.8, 44.87], [3.56, 4.16, 44.87], [4.32, 2.84, 44.35], [4.32, 5.48, 44.35], [6.6, 1.52, 44.35], [6.6, 4.16, 44.35], [4.32, 5.48, 42.79], [4.32, 2.84, 42.79], [6.6, 4.16, 42.79], [6.6, 1.52, 42.79], [-1.78, 5.48, 42.28], [7.36, 2.84, 42.28], [5.08, 6.8, 42.28], [5.08, 4.16, 42.28], [7.36, 2.84, 40.72], [7.36, 0.2, 40.72], [5.08, 4.16, 40.72], [5.08, 1.52, 40.72], [5.84, 5.48, 40.2], [5.84, 2.84, 40.2], [3.56, 6.8, 40.2], [3.56, 4.16, 40.2], [5.84, 2.84, 38.64], [5.84, 5.48, 38.66], [3.56, 4.16, 38.64], [3.56, 6.8, 38.64], [4.32, 5.48, 38.16], [4.32, 2.84, 38.05], [6.6, 4.16, 38.16], [6.6, 1.51, 38.16], [4.32, 2.84, 36.33], [4.22, 5.48, 36.62], [6.65, 1.6, 36.61], [6.65, 4.07, 36.62], [7.37, 2.84, 36.16], [7.26, 0.2, 36.0], [5.12, 4.24, 36.02], [5.13, 1.44, 36.02], [5.84, 5.47, 35.49], [2.75, 5.55, 52.85], [7.32, 0.13, 52.86], [0.59, 6.8, 52.85], [5.88, 0.13, 52.68], [1.32, 5.56, 52.68], [3.47, 1.52, 52.69], [-1.01, 6.8, 52.71], [1.27, 5.47, 51.12], [5.84, 0.21, 51.12], [-1.01, 6.8, 51.04], [3.57, 1.52, 51.12], [4.32, 0.2, 50.59], [-0.25, 5.48, 50.59], [2.03, 6.8, 50.56], [2.03, 4.16, 50.59], [-0.25, 5.48, 49.02], [4.32, 0.2, 49.02], [2.03, 4.16, 49.02], [2.03, 6.8, 49.02], [2.79, 5.48, 48.5], [7.36, 0.2, 48.5], [0.51, 6.8, 48.5], [5.08, 1.52, 48.5], [7.36, 0.2, 46.95], [2.79, 5.48, 46.95], [5.08, 1.52, 46.95], [0.51, 6.8, 46.95], [1.27, 5.48, 46.43], [5.84, 0.2, 46.43], [-1.01, 6.8, 46.43], [3.56, 1.52, 46.43], [5.84, 0.2, 44.87], [1.27, 5.48, 44.87], [3.56, 1.52, 44.87], [-1.01, 6.8, 44.87], [-0.25, 5.48, 44.35], [4.32, 0.2, 44.35], [2.03, 4.16, 44.35], [2.03, 6.8, 44.35], [4.32, 0.2, 42.79], [-0.25, 5.48, 42.79], [2.03, 6.8, 42.79], [2.03, 4.16, 42.79], [7.36, 0.2, 42.28], [2.79, 5.48, 42.28], [5.08, 1.52, 42.28], [0.51, 6.8, 42.28], [2.79, 5.48, 40.72], [2.79, 2.84, 40.72], [0.51, 6.8, 40.72], [0.51, 4.16, 40.72], [5.84, 0.2, 40.2], [1.27, 5.48, 40.2], [3.56, 1.52, 40.2], [-1.01, 6.8, 40.2], [1.27, 5.48, 38.64], [5.84, 0.2, 38.66], [-1.01, 6.79, 38.64], [3.56, 1.52, 38.64], [4.32, 0.2, 38.16], [-0.25, 5.48, 38.05], [2.03, 6.8, 38.16], [2.03, 4.16, 38.16], [-0.25, 5.48, 36.33], [4.22, 0.2, 36.62], [2.08, 4.24, 36.62], [2.08, 6.72, 36.61], [2.79, 5.48, 36.15], [2.7, 2.84, 36.03], [0.56, 6.88, 36.03], [0.56, 4.07, 36.02], [5.83, 0.2, 35.45]], "relaxed_positions_A": [[-0.0, 2.63, 7.62], [2.28, 1.31, 9.51], [4.57, 7.91, 11.39], [2.28, 1.32, 14.72], [0.0, 2.64, 16.6], [0.0, 0.0, 18.48], [0.0, 2.64, 21.78], [2.28, 1.32, 23.66], [0.0, 0.0, 25.54], [2.32, 1.34, 28.85], [0.04, 2.66, 30.69], [0.04, 0.03, 32.57], [-2.29, 6.59, 7.62], [-0.0, 5.27, 9.51], [6.85, 3.95, 11.39], [0.0, 5.28, 14.72], [-2.28, 6.6, 16.6], [-2.28, 3.96, 18.48], [-2.28, 6.6, 21.78], [0.0, 5.28, 23.66], [-2.28, 3.96, 25.54], [0.04, 5.31, 28.83], [-2.24, 6.6, 30.73], [-2.24, 3.97, 32.6], [4.57, 2.63, 7.62], [6.85, 1.31, 9.51], [-0.0, 7.91, 11.39], [6.85, 1.32, 14.72], [4.57, 2.64, 16.6], [4.57, 0.0, 18.48], [4.57, 2.64, 21.78], [6.85, 1.32, 23.66], [4.57, 0.0, 25.54], [6.88, 1.34, 28.83], [4.62, 2.68, 30.72], [4.65, 0.04, 32.59], [2.28, 6.59, 7.62], [4.57, 5.27, 9.51], [2.28, 3.95, 11.39], [4.57, 5.28, 14.72], [2.28, 6.6, 16.6], [2.28, 3.96, 18.48], [2.28, 6.6, 21.78], [4.57, 5.28, 23.66], [2.28, 3.96, 25.54], [4.65, 5.32, 28.83], [2.34, 6.63, 30.7], [2.31, 3.99, 32.58], [2.75, 0.27, 52.86], [2.75, 2.76, 52.86], [0.59, 1.52, 52.86], [1.31, 2.76, 52.69], [1.31, 0.27, 52.69], [-1.1, 4.16, 52.7], [8.12, 1.52, 52.72], [1.26, 0.19, 51.13], [1.26, 2.85, 51.13], [8.12, 1.52, 51.05], [-1.01, 4.16, 51.13], [-0.26, 2.84, 50.6], [8.88, 0.2, 50.6], [2.03, 1.52, 50.56], [-2.54, 6.8, 50.6], [8.88, 0.2, 49.03], [-0.26, 2.84, 49.03], [-2.54, 6.79, 49.03], [2.03, 1.52, 49.03], [2.79, 0.2, 48.51], [2.79, 2.83, 48.51], [0.51, 1.52, 48.51], [0.51, 4.15, 48.51], [2.79, 2.84, 46.95], [2.79, 0.2, 46.95], [0.5, 4.15, 46.95], [0.5, 1.52, 46.95], [1.27, 0.2, 46.43], [1.27, 2.83, 46.43], [8.12, 1.52, 46.43], [-1.02, 4.15, 46.43], [1.27, 2.84, 44.88], [1.27, 0.2, 44.88], [-1.02, 4.15, 44.88], [8.12, 1.52, 44.88], [8.88, 0.2, 44.36], [-0.26, 2.83, 44.36], [-2.54, 6.79, 44.36], [2.03, 1.52, 44.36], [-0.26, 2.84, 42.8], [8.88, 0.2, 42.8], [2.03, 1.52, 42.8], [-2.54, 6.79, 42.8], [2.79, 2.83, 42.28], [2.79, 0.2, 42.28], [0.51, 4.15, 42.28], [0.51, 1.52, 42.28], [2.79, 0.2, 40.73], [-1.78, 5.47, 40.73], [0.5, 1.52, 40.73], [5.07, 6.79, 40.73], [1.27, 2.83, 40.21], [1.27, 0.2, 40.21], [-1.02, 4.15, 40.21], [8.12, 1.52, 40.21], [1.26, 0.2, 38.64], [1.26, 2.84, 38.66], [8.12, 1.51, 38.64], [-1.02, 4.16, 38.64], [-0.26, 2.84, 38.16], [8.88, 0.2, 38.05], [2.02, 1.52, 38.16], [-2.54, 6.79, 38.16], [8.88, 0.2, 36.36], [-0.37, 2.84, 36.62], [-2.48, 6.89, 36.62], [2.09, 1.43, 36.62], [2.79, 0.2, 36.14], [-1.87, 5.48, 36.01], [0.55, 1.6, 36.01], [5.12, 6.71, 36.01], [1.27, 2.84, 35.52], [7.32, 2.91, 52.86], [-1.82, 5.4, 52.86], [5.16, 4.16, 52.86], [5.88, 5.4, 52.69], [5.88, 2.91, 52.69], [3.47, 6.8, 52.7], [3.55, 4.16, 52.72], [5.83, 2.83, 51.13], [5.83, 5.49, 51.13], [3.55, 4.16, 51.05], [3.56, 6.8, 51.13], [4.31, 5.48, 50.6], [4.31, 2.84, 50.6], [6.6, 4.16, 50.56], [6.6, 1.52, 50.6], [4.31, 2.84, 49.03], [4.31, 5.47, 49.03], [6.6, 1.52, 49.03], [6.6, 4.15, 49.03], [7.36, 2.83, 48.51], [-1.78, 5.47, 48.51], [5.07, 4.15, 48.51], [5.07, 6.79, 48.51], [-1.78, 5.47, 46.95], [7.36, 2.84, 46.95], [5.07, 6.79, 46.95], [5.07, 4.15, 46.95], [5.84, 2.83, 46.43], [5.84, 5.47, 46.43], [3.55, 4.15, 46.43], [3.55, 6.79, 46.43], [5.84, 5.47, 44.88], [5.84, 2.84, 44.88], [3.55, 6.79, 44.88], [3.55, 4.15, 44.88], [4.31, 2.83, 44.36], [4.31, 5.47, 44.36], [6.6, 1.52, 44.36], [6.6, 4.15, 44.36], [4.31, 5.47, 42.8], [4.31, 2.84, 42.8], [6.6, 4.15, 42.8], [6.6, 1.52, 42.8], [-1.78, 5.47, 42.28], [7.36, 2.83, 42.28], [5.07, 6.79, 42.28], [5.07, 4.15, 42.28], [7.36, 2.84, 40.73], [7.36, 0.2, 40.73], [5.07, 4.15, 40.73], [5.07, 1.52, 40.73], [5.84, 5.47, 40.21], [5.84, 2.83, 40.21], [3.55, 6.79, 40.21], [3.55, 4.15, 40.21], [5.83, 2.84, 38.64], [5.84, 5.47, 38.66], [3.55, 4.15, 38.64], [3.55, 6.79, 38.64], [4.31, 5.47, 38.16], [4.31, 2.83, 38.05], [6.6, 4.16, 38.16], [6.6, 1.52, 38.16], [4.31, 2.83, 36.36], [4.2, 5.48, 36.62], [6.65, 1.61, 36.62], [6.65, 4.06, 36.62], [7.36, 2.83, 36.14], [7.26, 0.2, 36.01], [5.12, 4.24, 36.01], [5.12, 1.44, 36.02], [5.84, 5.47, 35.53], [2.75, 5.55, 52.86], [7.32, 0.13, 52.86], [0.59, 6.8, 52.86], [5.88, 0.13, 52.69], [1.31, 5.55, 52.69], [3.47, 1.52, 52.7], [-1.02, 6.8, 52.72], [1.26, 5.47, 51.13], [5.83, 0.21, 51.13], [-1.02, 6.8, 51.05], [3.56, 1.52, 51.13], [4.31, 0.2, 50.6], [-0.26, 5.48, 50.6], [2.03, 6.8, 50.56], [2.03, 4.16, 50.6], [-0.26, 5.47, 49.03], [4.31, 0.2, 49.03], [2.03, 4.15, 49.03], [2.03, 6.79, 49.03], [2.79, 5.47, 48.51], [7.36, 0.2, 48.51], [0.51, 6.79, 48.51], [5.07, 1.52, 48.51], [7.36, 0.2, 46.95], [2.79, 5.47, 46.95], [5.07, 1.52, 46.95], [0.5, 6.79, 46.95], [1.27, 5.47, 46.43], [5.84, 0.2, 46.43], [-1.02, 6.79, 46.43], [3.55, 1.52, 46.43], [5.84, 0.2, 44.88], [1.27, 5.47, 44.88], [3.55, 1.52, 44.88], [-1.02, 6.79, 44.88], [-0.26, 5.47, 44.36], [4.31, 0.2, 44.36], [2.03, 4.15, 44.36], [2.03, 6.79, 44.36], [4.31, 0.2, 42.8], [-0.26, 5.47, 42.8], [2.03, 6.79, 42.8], [2.03, 4.15, 42.8], [7.36, 0.2, 42.28], [2.79, 5.47, 42.28], [5.07, 1.52, 42.28], [0.51, 6.79, 42.28], [2.79, 5.47, 40.73], [2.79, 2.84, 40.73], [0.5, 6.79, 40.73], [0.5, 4.15, 40.73], [5.84, 0.2, 40.21], [1.27, 5.47, 40.21], [3.55, 1.52, 40.21], [-1.02, 6.79, 40.21], [1.26, 5.48, 38.64], [5.83, 0.2, 38.66], [-1.01, 6.79, 38.64], [3.55, 1.52, 38.64], [4.31, 0.2, 38.16], [-0.26, 5.47, 38.05], [2.03, 6.8, 38.16], [2.03, 4.16, 38.16], [-0.26, 5.48, 36.36], [4.2, 0.2, 36.62], [2.08, 4.25, 36.62], [2.08, 6.7, 36.62], [2.79, 5.48, 36.14], [2.7, 2.84, 36.01], [0.55, 6.87, 36.02], [0.55, 4.08, 36.01], [5.83, 0.2, 35.51]], "largest_force_eV_per_A": 0.127}, "notes_on_the_results": {"warnings": ["The slab of BN carries a field. The values are less sure for that.", "BN's bare levels, and so the dipole, are those of its partly filled plane, and may be far from a real surface's. So may the line-up, where the crystals hardly bond.", "The joined cell has rearranged, moving an atom of B in BN by 1.8 Å, and another search could end elsewhere.", "Alone, the slab of BN has rearranged, moving an atom of B by 1.8 Å, much as in the joined cell. Its bare levels are that slab's, and the work is measured against it.", "The comparison with measurements had no search of the whole zone, and took every spin–orbit shift from r²SCAN, so it doesn't test how the edges of PbI₂ are found here."], "why_null": "Values of valence_offset_eV, conduction_offset_eV, work_of_separation_J_per_m2, shortest_distance_across_A, interface_dipole_eV, alignment, other_endings and bonding that aren't known to be sound are left out."}, "run_times": ["structure search with the learned potential PET-MAD and D3 (264 atoms): 1,993 s on 16 vCPUs (AMD EPYC).", "r²SCAN+rVV10 potentials and edges of a bulk crystal in our DFT code, 2 runs (2 to 6 atoms): 5 s each on 16 vCPUs (AMD EPYC).", "HSE06 band edges of a bulk crystal in our DFT code, 2 runs (2 to 6 atoms): 6 to 16 s each on 16 vCPUs (AMD EPYC).", "r²SCAN+rVV10 relaxation of a slab in our DFT code, 6 runs (48 to 264 atoms): 38 to 882 s each on 16 vCPUs (AMD EPYC, Intel Xeon).", "r²SCAN+rVV10 single point of a slab in our DFT code, 2 runs (264 atoms): 289 to 303 s each on 60 vCPUs (Intel Xeon).", "r²SCAN+rVV10 single point of a slab in our DFT code, 3 runs (48 to 216 atoms): 64 to 166 s each on 16 vCPUs (AMD EPYC).", "HSE06 band edges of PbI₂, at listed points and over the zone, in our DFT code (6 atoms): 19 s on 16 vCPUs (Intel Xeon).", "HSE06 band edges of PbI₂ over the zone, without and with spin–orbit coupling, each started from r²SCAN, in our DFT code (6 atoms): 486 s on 16 vCPUs (Intel Xeon).", "HSE06 band edges of BN, at listed points and over the zone, in our DFT code (2 atoms): 7 s on 16 vCPUs (AMD EPYC)."]}